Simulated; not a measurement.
{"material": "P4₂/mnm MoO₂(100) on P-4m2 HgCdTe₂(100) [zincblende (110)]", "family": "metals on semiconductors and insulators", "design": {"substrate": "HgCdTe2", "film": "MoO2 P4_2/mnm", "fit": 1}, "method": "One abrupt interface between two stoichiometric slabs in vacuum, at 0 K, with the film strained to the substrate. Indices are on the axes of each space group's standard setting. Each crystal was relaxed beforehand in r²SCAN+rVV10 in VASP. The learned potential PET-MAD ranked its faces and endings, and with D3 chose the arrangement, and but for magnetic metals and some other magnets set the film's thinning and inner displacements and each slab's far face, which DFT holds as they are. r²SCAN+rVV10 in our DFT code (PAW, 480 eV, dipole correction) relaxed up to 6 Å on each side of the interface, and the same atoms of each slab alone, for up to three pairs of endings. The values are those of the pair with the highest work of separation less the cost of its two cuts, which is the potential's less what the bare slabs gain in DFT. Band edges are those of the unstrained bulk crystals in HSE06, plus any spin–orbit shift from r²SCAN in VASP, lined up by the atoms' potentials in each slab's middle, and followed to the interface along any field there.", "check_against_measurements": {"summary": "The barriers were compared with published measurements on 249 pairs, whatever face was measured and with a pair's two barriers related by its measured gap, and were 0.45 eV off for electrons and 0.53 for holes (root mean square), with the largest misses on wide gaps. Their differences between two substrates under one metal beat predicting none, though for electrons only narrowly without the gaps of over 5 eV, but those between two metals on one substrate didn't: they were 0.44 eV off against 0.38, though 70% of those measured at 0.2 eV or more had the right sign. The works were compared with those of 62 pairs, mostly from liquid drops on ceramics or glass and then raised by 28% (the median by which the solid metals' calculated surface energies exceed their liquids' measured surface tensions), and were 0.76 J/m² too high on average, most of all on nitrides, SiC and diamond, and their differences were worse than predicting none (1.04 against 0.54 J/m²). The dipole is unchecked. Where two metals' barriers were calculated to differ by 0.65 eV or more, the measured difference was typically a third of that, so a ranking of metals is the calculation's, and may not hold in real contacts. The 25 electron barriers that were calculated at 0.6 eV or less, with 1.5 eV or more for holes, were 0.5 eV too low on average. About a fifth of the library was added after this comparison: most of its magnets, ordered alloys and semimetals, every crystal of over 24 atoms, and those with Pr, Nd or a noble gas. Eleven electron barriers with those metals, seven of them Cr's, were then 0.77 eV off, or 0.43 without Cr on BN, which was 2.2 eV too low. Three more were stopped unfinished.", "properties": {"electron barrier": {"bar": "missed, with an error in a change of substrate of 0.63 eV, against a bar of 0.40 and 1.31 for predicting no change", "least_change_taken_as_resolved": "0.65 eV"}, "hole barrier": {"bar": "missed, with an error in a change of substrate of 0.80 eV, against a bar of 0.40 and 1.71 for predicting no change", "least_change_taken_as_resolved": "0.8 eV"}}, "failed": {"a barrier's change between two metals on one substrate": "an error of 0.44 eV, against a bar of 0.40 and 0.38 for predicting no change", "work of separation": "an error in a change of 1.04 J/m², against a bar of 0.45 and 0.54 for predicting no change"}}, "known_limit": "Against measurements of liquid metals on crystals with a gap, this method's works of separation did worse than predicting no change. They are those of ideal, clean faces, and can be many times the measured ones, above all on diamond, SiC and nitrides.", "warnings": ["Spin–orbit coupling may close or invert HgCdTe₂'s gap, which these edges don't allow for, so they may be out by a few tenths of an eV.", "Under this face, HgCdTe₂'s ordered cell has planes with unlike shares of Hg and Cd, where a random alloy's are alike. So its bare levels and the values belong to this ordering and ending, and needn't be the alloy's.", "MoO₂ is taken to have no magnetic order, and so has no spin here, whether or not r²SCAN would give it a moment.", "HgCdTe₂ is a small ordered cell, which stands for a crystal whose mixed atoms are usually disordered. Its gap and band edges may differ from a random one's by a few tenths of an eV.", "Nothing tests how far the two crystals would react in time, or whether this interface could be grown. Other faces, endings or oxygen contents can give very different values."], "caution": "Some of these results are doubtful; see the notes after them.", "substrate": {"formula": "HgCdTe2", "space_group": "P-4m2", "lattice_lengths_A": [4.609, 4.609, 6.555], "face": "(100)", "cells_in_the_ending": 1, "outer_planes_before_relaxing": "HgTe, CdTe at 2.3 Å", "on_the_relaxed_bare_face": "each element's outermost atom lies at a depth of 0.0 Å for Te, 0.8 Å for Hg and 2.4 Å for Cd", "hse06_gap_eV": 0.43, "r2scan_rvv10_gap_without_spin_orbit_coupling_eV": 0.29, "spin_orbit_coupling_included": true, "bare_ionisation_energy_eV": 5.21, "bare_electron_affinity_eV": 4.77}, "film": {"formula": "MoO2", "space_group": "P4_2/mnm", "lattice_lengths_A": [4.912, 4.912, 2.706], "face": "(100)", "cells_in_the_ending": 1, "outer_planes_before_relaxing": "O, Mo at 1.1 Å, O at 2.1 Å, O at 2.5 Å", "on_the_relaxed_bare_face": "each element's outermost atom lies at a depth of 0.0 Å for O and 1.4 Å for Mo", "note": "The lattice lengths are the unstrained crystal's, and the bare levels the strained film's.", "bare_work_function_eV": 6.33}, "fit": "9 cells of MoO₂(100) on 4 of HgCdTe₂(100), with [001] along [011], in 120.8 Å² and 215 atoms; the film is strained by +2.4% and −1.3% in the plane and −1.2% along its normal", "values": {"electron_barrier_eV": 0.6, "hole_barrier_eV": -0.17, "work_of_separation_J_per_m2": 0.17, "shortest_distance_across_A": 3.12, "interface_dipole_eV": 0.96}, "standard_errors": {"electron_barrier_eV": 0.2, "hole_barrier_eV": 0.2, "interface_dipole_eV": 0.2, "shortest_distance_across_A": 0.03}, "definitions": {"electron_barrier_eV": "The substrate's conduction edge less the Fermi level.", "hole_barrier_eV": "The Fermi level less the substrate's valence edge.", "work_of_separation_J_per_m2": "The energy to part the interface into two relaxed slabs, with the film still strained.", "shortest_distance_across_A": "The shortest distance between an atom of the substrate and one of the film.", "interface_dipole_eV": "How far joining raises the film's levels against the substrate's, from where a common vacuum level puts them.", "standard_errors": "Rough allowances for tied endings, a field in a slab, charge in r²SCAN's bands or a semimetal's gap on the k-mesh. They aren't statistical, and leave out the method's own error."}, "search": ["the learned potential PET-MAD, with D3's dispersion, relaxed 32 placings of 2 pairs of endings, and has a work of separation of 0.15 J/m² for this one", "HgCdTe₂ ends, before relaxing and in one cell of its face, in HgTe, CdTe at 2.3 Å", "MoO₂ ends, before relaxing and in one cell of its face, in O, Mo at 1.1 Å, O at 2.1 Å, O at 2.5 Å", "HgCdTe₂'s indices are on its ordered cell's axes, and its (100) is the (110) face of its parent zincblende"], "other_endings": ["in the same DFT with HgCdTe₂ ending in CdTe, HgTe at 2.3 Å, which ranks 0.00 J/m² behind: electron barrier 0.64 eV, hole barrier −0.20 eV, dipole +1.03 eV and work of separation 0.17 J/m², with a bare ionisation energy of 5.10 eV for HgCdTe₂ and O–Te nearest across (its joined cell's furthest atom, of O, moved 0.85 Å; less sure, for charge in r²SCAN's own bands and a negative barrier)", "another pair of endings ties with the first, in this ranking or in the potential's alone, so its values could have come first"], "bonding": "shortest distance across 3.12 Å (O–Te, the film's atom first); contacts within 1.17 times their covalent radii and 0.7 Å of both atoms' shortest: none", "structure": {"cell_A": [[4.609, 6.555, 0.0], [-13.827, 6.555, 0.0], [0.0, 0.0, 50.4]], "symbols": "Cd Te Hg Te Cd Te Hg Te Cd Te Hg Te Cd Te Hg Te Cd Te Hg Te Cd Te Hg Te Cd Te Hg Te Cd Te Hg Te Cd Te Hg Te Cd Te Hg Te Cd Te Hg Te Cd Te Hg Te Cd Te Hg Te Cd Te Hg Te Cd Te Hg Te Cd Te Hg Te Cd Te Hg Te Cd Te Hg Te Cd Te Hg Te Cd Te Hg Te O Mo O O Mo O O Mo O O Mo O O Mo O O Mo O O Mo O O Mo O O Mo O O Mo O O Mo O O Mo O O Mo O O Mo O O Mo O O Mo O O Mo O O Mo O O Mo O O Mo O O Mo O O Mo O O Mo O O Mo O O Mo O O Mo O O Mo O O Mo O O Mo O O Mo O O Mo O O Mo O O Mo O O Mo O O Mo O O Mo O O Mo O O Mo O O Mo O O Mo O O Mo O O Mo O O Mo O O Mo O O Mo O", "substrate_atoms": 80, "positions_from_the_learned_potential_A": [[-6.91, 9.4, 7.82], [-9.21, 8.07, 7.0], [-9.22, 6.68, 9.43], [-6.91, 11.53, 9.59], [-6.91, 9.83, 11.85], [-9.22, 8.2, 11.85], [-9.22, 6.56, 14.15], [-6.91, 11.46, 14.15], [-6.91, 9.83, 16.46], [-9.22, 8.2, 16.46], [-9.22, 6.56, 18.76], [-6.91, 11.46, 18.76], [-6.91, 9.83, 21.07], [-9.22, 8.2, 21.07], [-9.22, 6.56, 23.37], [-6.91, 11.46, 23.37], [-6.92, 9.91, 25.77], [-9.19, 8.21, 25.67], [-9.21, 6.08, 27.5], [-6.96, 11.36, 28.16], [-2.3, 9.4, 7.82], [-4.61, 8.07, 7.0], [-4.61, 6.68, 9.43], [-6.91, 4.98, 9.59], [-2.3, 9.83, 11.85], [-4.61, 8.2, 11.85], [-4.61, 6.56, 14.15], [-6.91, 4.91, 14.15], [-2.3, 9.83, 16.46], [-4.61, 8.2, 16.46], [-4.61, 6.56, 18.76], [-6.91, 4.91, 18.76], [-2.3, 9.83, 21.07], [-4.61, 8.2, 21.07], [-4.61, 6.56, 23.37], [-6.91, 4.91, 23.37], [-6.94, 3.36, 25.77], [-4.61, 8.24, 25.66], [-4.56, 6.08, 27.43], [-6.88, 4.78, 28.18], [-11.52, 9.4, 7.82], [0.0, 1.51, 7.0], [0.0, 0.12, 9.43], [2.31, 4.98, 9.59], [-11.52, 9.83, 11.85], [-0.0, 1.65, 11.85], [0.0, 0.0, 14.15], [2.3, 4.91, 14.15], [-11.52, 9.83, 16.46], [-0.0, 1.65, 16.46], [0.0, 0.0, 18.76], [2.3, 4.91, 18.76], [-11.52, 9.83, 21.07], [-0.0, 1.65, 21.07], [0.0, 0.0, 23.37], [2.3, 4.91, 23.37], [-11.48, 9.88, 25.73], [0.01, 1.73, 25.61], [-9.23, 12.7, 27.37], [2.31, 4.79, 28.09], [-2.3, 2.85, 7.82], [0.0, 8.07, 7.0], [0.0, 6.68, 9.43], [-2.3, 4.98, 9.59], [-2.3, 3.28, 11.85], [-0.0, 8.2, 11.85], [-0.0, 6.56, 14.15], [-2.3, 4.91, 14.15], [-2.3, 3.28, 16.46], [-0.0, 8.2, 16.46], [-0.0, 6.56, 18.76], [-2.3, 4.91, 18.76], [-2.3, 3.28, 21.07], [-0.0, 8.2, 21.07], [-0.0, 6.56, 23.37], [-2.3, 4.91, 23.37], [-2.31, 3.36, 25.76], [-0.01, 8.27, 25.63], [0.0, 6.11, 27.37], [-2.25, 4.76, 28.17], [0.07, 1.3, 43.4], [3.8, 6.84, 42.04], [-10.72, 5.69, 41.16], [-8.86, 12.57, 40.86], [-11.85, 6.5, 39.66], [-7.12, 11.34, 38.63], [-13.01, 7.33, 38.38], [3.78, 6.85, 37.27], [-10.66, 5.65, 36.18], [-8.87, 12.57, 35.92], [-11.82, 6.48, 34.9], [-7.12, 11.33, 33.71], [-12.94, 7.28, 33.39], [3.77, 6.87, 32.52], [-9.93, 5.12, 31.15], [-9.66, 4.94, 43.4], [-5.93, 10.48, 42.04], [-2.01, 9.33, 41.16], [-4.76, 9.65, 40.86], [-3.14, 10.14, 39.66], [-3.02, 8.42, 38.63], [-8.91, 4.42, 38.38], [-5.95, 10.49, 37.27], [-1.96, 9.29, 36.18], [-4.78, 9.66, 35.92], [-3.12, 10.12, 34.9], [-3.03, 8.42, 33.71], [-8.85, 4.37, 33.39], [-5.96, 10.51, 32.52], [-1.22, 8.77, 31.15], [-0.95, 8.59, 43.4], [-1.83, 7.57, 42.04], [2.08, 6.42, 41.16], [-0.66, 6.74, 40.86], [0.96, 7.23, 39.66], [1.08, 5.51, 38.63], [-0.21, 8.06, 38.38], [-1.85, 7.58, 37.27], [2.14, 6.38, 36.18], [-0.68, 6.74, 35.92], [0.98, 7.21, 34.9], [1.07, 5.51, 33.71], [-0.15, 8.01, 33.38], [-1.88, 7.6, 32.51], [2.88, 5.86, 31.15], [1.61, 3.49, 43.4], [0.73, 2.47, 42.04], [-9.18, 7.87, 41.16], [-11.93, 8.2, 40.86], [-10.31, 8.69, 39.66], [-10.19, 6.96, 38.63], [-11.48, 9.51, 38.38], [0.71, 2.48, 37.27], [-9.13, 7.84, 36.18], [-11.94, 8.2, 35.92], [-10.29, 8.66, 34.9], [-10.2, 6.96, 33.71], [-11.41, 9.48, 33.39], [0.69, 2.5, 32.52], [-8.39, 7.31, 31.14], [-8.12, 7.13, 43.4], [-9.0, 6.11, 42.04], [-5.09, 4.96, 41.16], [-7.83, 5.28, 40.86], [-6.21, 5.77, 39.66], [-6.09, 4.05, 38.63], [-7.38, 6.6, 38.38], [-9.02, 6.12, 37.27], [-5.03, 4.92, 36.18], [-7.85, 5.29, 35.93], [-6.19, 5.75, 34.9], [-6.1, 4.05, 33.71], [-7.31, 6.56, 33.39], [-9.04, 6.14, 32.52], [-4.3, 4.41, 31.14], [-4.02, 4.22, 43.4], [-4.9, 3.2, 42.04], [-0.99, 2.05, 41.16], [-3.74, 2.37, 40.86], [-2.12, 2.86, 39.66], [-1.99, 1.14, 38.63], [-3.28, 3.69, 38.38], [-4.92, 3.21, 37.27], [-0.93, 2.01, 36.18], [-3.75, 2.37, 35.92], [-2.09, 2.84, 34.9], [-2.0, 1.14, 33.71], [-3.21, 3.64, 33.38], [-4.94, 3.23, 32.52], [-0.18, 1.48, 31.14], [3.15, 5.67, 43.4], [2.27, 4.65, 42.04], [-7.65, 10.06, 41.16], [-10.39, 10.38, 40.86], [-8.77, 10.87, 39.66], [-8.65, 9.15, 38.63], [-9.94, 11.7, 38.38], [2.25, 4.67, 37.27], [-7.59, 10.02, 36.18], [-10.41, 10.38, 35.92], [-8.75, 10.84, 34.9], [-8.66, 9.15, 33.7], [-9.87, 11.66, 33.39], [2.23, 4.69, 32.52], [-6.84, 9.49, 31.15], [-6.58, 9.31, 43.4], [-7.46, 8.3, 42.04], [-3.55, 7.15, 41.16], [-6.3, 7.47, 40.86], [-4.68, 7.96, 39.66], [-4.55, 6.24, 38.63], [-5.84, 8.79, 38.38], [-7.48, 8.31, 37.27], [-3.5, 7.11, 36.18], [-6.31, 7.47, 35.93], [-4.66, 7.93, 34.9], [-4.56, 6.23, 33.71], [-5.77, 8.74, 33.38], [-7.5, 8.32, 32.51], [-2.79, 6.6, 31.15], [-2.49, 6.4, 43.4], [-3.37, 5.38, 42.04], [0.55, 4.23, 41.16], [-2.2, 4.55, 40.86], [-0.58, 5.04, 39.66], [-0.46, 3.32, 38.63], [-1.75, 5.87, 38.38], [-3.39, 5.39, 37.27], [0.6, 4.2, 36.18], [-2.22, 4.56, 35.92], [-0.56, 5.02, 34.9], [-0.47, 3.32, 33.71], [-1.68, 5.83, 33.38], [-3.41, 5.41, 32.51], [1.33, 3.68, 31.16]], "relaxed_positions_A": [[-6.91, 9.4, 7.82], [-9.21, 8.07, 7.0], [-9.22, 6.68, 9.43], [-6.91, 11.53, 9.59], [-6.91, 9.83, 11.85], [-9.22, 8.2, 11.85], [-9.22, 6.56, 14.15], [-6.91, 11.46, 14.15], [-6.91, 9.83, 16.46], [-9.22, 8.2, 16.46], [-9.22, 6.56, 18.76], [-6.91, 11.46, 18.76], [-6.91, 9.83, 21.07], [-9.22, 8.2, 21.07], [-9.22, 6.56, 23.37], [-6.91, 11.46, 23.37], [-6.89, 9.91, 25.77], [-9.17, 8.22, 25.64], [-9.21, 6.11, 27.48], [-6.99, 11.43, 28.11], [-2.3, 9.4, 7.82], [-4.61, 8.07, 7.0], [-4.61, 6.68, 9.43], [-6.91, 4.98, 9.59], [-2.3, 9.83, 11.85], [-4.61, 8.2, 11.85], [-4.61, 6.56, 14.15], [-6.91, 4.91, 14.15], [-2.3, 9.83, 16.46], [-4.61, 8.2, 16.46], [-4.61, 6.56, 18.76], [-6.91, 4.91, 18.76], [-2.3, 9.83, 21.07], [-4.61, 8.2, 21.07], [-4.61, 6.56, 23.37], [-6.91, 4.91, 23.37], [-6.95, 3.4, 25.83], [-4.6, 8.22, 25.69], [-4.57, 6.08, 27.5], [-6.91, 4.8, 28.27], [-11.52, 9.4, 7.82], [0.0, 1.51, 7.0], [0.0, 0.12, 9.43], [2.31, 4.98, 9.59], [-11.52, 9.83, 11.85], [0.0, 1.65, 11.85], [0.0, 0.0, 14.15], [2.3, 4.91, 14.15], [-11.52, 9.83, 16.46], [0.0, 1.65, 16.46], [0.0, 0.0, 18.76], [2.3, 4.91, 18.76], [-11.52, 9.83, 21.07], [0.0, 1.65, 21.07], [0.0, 0.0, 23.37], [2.3, 4.91, 23.37], [-11.46, 9.84, 25.69], [-0.01, 1.77, 25.55], [-9.26, 12.72, 27.25], [2.33, 4.77, 28.01], [-2.3, 2.85, 7.82], [0.0, 8.07, 7.0], [0.0, 6.68, 9.43], [-2.3, 4.98, 9.59], [-2.3, 3.28, 11.85], [0.0, 8.2, 11.85], [0.0, 6.56, 14.15], [-2.3, 4.91, 14.15], [-2.3, 3.28, 16.46], [0.0, 8.2, 16.46], [0.0, 6.56, 18.76], [-2.3, 4.91, 18.76], [-2.3, 3.28, 21.07], [0.0, 8.2, 21.07], [0.0, 6.56, 23.37], [-2.3, 4.91, 23.37], [-2.33, 3.36, 25.77], [-0.03, 8.28, 25.63], [0.01, 6.09, 27.32], [-2.25, 4.75, 28.19], [0.08, 1.31, 43.06], [3.81, 6.85, 41.7], [-10.71, 5.7, 40.82], [-8.85, 12.58, 40.52], [-11.84, 6.51, 39.32], [-7.11, 11.35, 38.3], [-13.0, 7.34, 38.05], [3.79, 6.86, 36.94], [-10.69, 5.68, 35.86], [-8.9, 12.6, 35.55], [-11.81, 6.48, 34.55], [-7.05, 11.3, 33.38], [-12.83, 7.22, 32.93], [3.8, 6.87, 32.2], [-9.97, 5.19, 30.83], [-9.65, 4.95, 43.06], [-5.92, 10.49, 41.7], [-2.01, 9.34, 40.82], [-4.75, 9.66, 40.52], [-3.13, 10.15, 39.32], [-3.01, 8.43, 38.3], [-8.91, 4.43, 38.05], [-5.94, 10.5, 36.94], [-1.98, 9.32, 35.86], [-4.8, 9.69, 35.55], [-3.1, 10.13, 34.56], [-2.95, 8.39, 33.4], [-8.74, 4.3, 32.94], [-5.92, 10.49, 32.19], [-1.27, 8.82, 30.83], [-0.94, 8.6, 43.06], [-1.82, 7.58, 41.7], [2.09, 6.43, 40.82], [-0.66, 6.75, 40.52], [0.96, 7.24, 39.32], [1.09, 5.52, 38.3], [-0.2, 8.07, 38.05], [-1.84, 7.59, 36.94], [2.11, 6.41, 35.86], [-0.71, 6.78, 35.55], [0.99, 7.22, 34.56], [1.14, 5.47, 33.4], [-0.03, 7.95, 32.93], [-1.84, 7.59, 32.19], [2.74, 5.98, 30.87], [1.62, 3.5, 43.06], [0.74, 2.48, 41.7], [-9.18, 7.89, 40.82], [-11.92, 8.21, 40.52], [-10.3, 8.7, 39.32], [-10.18, 6.98, 38.3], [-11.47, 9.53, 38.05], [0.72, 2.49, 36.94], [-9.15, 7.87, 35.86], [-11.97, 8.23, 35.55], [-10.27, 8.67, 34.55], [-10.12, 6.93, 33.38], [-11.3, 9.41, 32.93], [0.72, 2.49, 32.2], [-8.51, 7.41, 30.84], [-8.11, 7.14, 43.06], [-8.99, 6.12, 41.7], [-5.08, 4.97, 40.82], [-7.83, 5.29, 40.52], [-6.21, 5.78, 39.32], [-6.08, 4.06, 38.3], [-7.37, 6.61, 38.05], [-9.01, 6.13, 36.94], [-5.05, 4.95, 35.86], [-7.87, 5.32, 35.55], [-6.18, 5.75, 34.56], [-6.03, 4.01, 33.39], [-7.2, 6.49, 32.93], [-9.0, 6.13, 32.19], [-4.42, 4.51, 30.84], [-4.02, 4.23, 43.06], [-4.9, 3.21, 41.7], [-0.98, 2.06, 40.82], [-3.73, 2.38, 40.52], [-2.11, 2.87, 39.32], [-1.99, 1.15, 38.3], [-3.27, 3.7, 38.05], [-4.92, 3.22, 36.94], [-0.96, 2.04, 35.86], [-3.78, 2.41, 35.55], [-2.08, 2.85, 34.55], [-1.93, 1.11, 33.4], [-3.11, 3.58, 32.93], [-4.91, 3.21, 32.19], [-0.27, 1.55, 30.83], [3.15, 5.68, 43.06], [2.27, 4.66, 41.7], [-7.64, 10.07, 40.82], [-10.39, 10.39, 40.52], [-8.77, 10.88, 39.32], [-8.64, 9.16, 38.3], [-9.93, 11.71, 38.05], [2.25, 4.68, 36.94], [-7.61, 10.05, 35.86], [-10.43, 10.42, 35.54], [-8.74, 10.86, 34.55], [-8.59, 9.12, 33.38], [-9.77, 11.6, 32.93], [2.25, 4.68, 32.2], [-6.9, 9.54, 30.83], [-6.58, 9.32, 43.06], [-7.46, 8.31, 41.7], [-3.54, 7.16, 40.82], [-6.29, 7.48, 40.52], [-4.67, 7.97, 39.32], [-4.55, 6.25, 38.3], [-5.83, 8.8, 38.05], [-7.48, 8.32, 36.94], [-3.52, 7.14, 35.86], [-6.34, 7.5, 35.55], [-4.64, 7.94, 34.56], [-4.49, 6.2, 33.4], [-5.66, 8.68, 32.94], [-7.47, 8.31, 32.19], [-2.92, 6.72, 30.86], [-2.48, 6.41, 43.06], [-3.36, 5.39, 41.7], [0.55, 4.24, 40.82], [-2.19, 4.56, 40.52], [-0.57, 5.06, 39.32], [-0.45, 3.33, 38.3], [-1.74, 5.88, 38.05], [-3.38, 5.41, 36.94], [0.58, 4.23, 35.86], [-2.24, 4.59, 35.55], [-0.55, 5.03, 34.55], [-0.4, 3.29, 33.39], [-1.57, 5.77, 32.92], [-3.38, 5.41, 32.19], [1.2, 3.78, 30.86]], "largest_force_eV_per_A": 0.065}, "notes_on_the_results": {"warnings": ["The Fermi level has reached r²SCAN's own valence band, whose carriers hold it back, so the barriers are less sure. The edges are read just behind the relaxed atoms.", "A negative barrier's size isn't reliable, since the edges were corrected after the charge had settled, and the k-mesh misses the band's extremum. It means that there is little or no barrier, and that the other is about the gap."]}, "run_times": ["structure search with the learned potential PET-MAD and D3 (215 atoms): 850 s on 16 vCPUs (AMD EPYC).", "r²SCAN+rVV10 potentials and edges of a bulk crystal in our DFT code (4 atoms): 4 s on 16 vCPUs (AMD EPYC).", "HSE06 band edges of a bulk crystal in our DFT code (4 atoms): 8 s on 16 vCPUs (AMD EPYC).", "r²SCAN+rVV10 relaxation of a slab in our DFT code, 5 runs (80 to 215 atoms): 217 to 2,628 s each on 16 vCPUs (Intel Xeon).", "r²SCAN+rVV10 single point of a slab in our DFT code, 2 runs (215 atoms): 182 to 209 s each on 60 vCPUs (AMD EPYC).", "r²SCAN+rVV10 single point of a slab in our DFT code, 3 runs (80 to 135 atoms): 134 to 237 s each on 16 vCPUs (Intel Xeon)."]}